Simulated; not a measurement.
{"formula": "Y2OSeF2", "space_group": "P6_3/m", "property": "orbital make-up of the electronic states", "method": {"name": "r²SCAN, with Löwdin's projections of the states", "program": "our DFT code", "known_error": "In our tests on 61 crystals, our DFT code and VASP agreed within 0.05 eV on a centre and 1 point on a share nine times in ten, but another choice of orbitals often changes a share by 10 to 60% of itself, and typically moves a centre by 0.1 eV, or by 0.3 for an early metal's d and 0.7 for a metal's p."}, "notes": ["Our DFT code projects the states on free atoms' orbitals, made orthogonal by Löwdin's method, and our own script averages over energy, so counts and shares are approximate.", "A shell's centre is the mean energy of the middle 80% of its filled states, over all its element's atoms, and its marks are the means around their 10% and 90% points. Its count includes its share of the bonds, so a formally empty shell has one too.", "What a shell has below the lowest energy that is counted, as in the 2s bands of N, O and F, is left out, so its count can be short.", "Energies are from the valence-band top, and states are counted down to −12 eV. A shell may have gaps between its marks, so its centre is a mean and needn't be a level. Weight in a distant band can pull a mark far out, and the centre too.", "The shares of the highest filled and the lowest empty state are means over any states that are degenerate with them. Those within 0.3 eV can differ, since a flatter band nearby can outweigh that state.", "The rest of the states lies in shells that aren't named, such as most elements' outer s, or in no orbital, as between the atoms. Most metals' empty p shells aren't projected on, so their neighbours' counts and shares take in part of that weight.", "The d shell of Y is wide enough to take in part of the neighbours' states, so its weight in the filled states can be too high.", "These states are calculated without spin–orbit coupling, which would split Se 4p.", "The remaining notes are on the crystal's structure and ground state.", "The gap in r²SCAN is typically 20 to 30% too narrow, by our tests."], "structure": {"cell": {"a": 13.343, "c": 3.725}, "sites": [["Y", "6h", 0.055, 0.289, 0.25], ["Y", "6h", 0.1166, 0.6026, 0.25], ["O", "6h", 0.4268, 0.0145, 0.25], ["Se", "6h", 0.4874, 0.2811, 0.25], ["F", "6h", 0.0664, 0.752, 0.25], ["F", "6h", 0.2078, 0.1064, 0.25]], "relaxed_in": "r²SCAN", "starting_structure": "a guess, made by putting other elements into another crystal's structure, and relaxing or resizing it with learned potentials"}, "values": {"filled_shells": {"Y 4d": {"electrons_per_atom": 1.3, "centre_eV": -3.81, "lower_mark_eV": -8.5, "upper_mark_eV": -0.8}, "O 2p": {"electrons_per_atom": 4.9, "centre_eV": -2.92, "lower_mark_eV": -3.8, "upper_mark_eV": -1.3}, "Se 4p": {"electrons_per_atom": 4.8, "centre_eV": -1.3, "lower_mark_eV": -3.2, "upper_mark_eV": -0.3}, "F 2p": {"electrons_per_atom": 5.6, "centre_eV": -5.63, "lower_mark_eV": -6.8, "upper_mark_eV": -4.5}}, "shares_within_0.3_eV_of_the_valence_band_top_percent": {"Se 4p": 72, "O 2p": 15, "Y 4d": 9, "F 2p": 2, "the rest": 3}, "shares_within_0.3_eV_of_the_conduction_band_bottom_percent": {"Y 4d": 79, "O 2p": 3, "F 2p": 2, "Se 4p": 1, "the rest": 15}, "shares_of_the_highest_filled_state_percent": {"Se 4p": 79, "O 2p": 9, "Y 4d": 9, "F 2p": 1, "the rest": 1}, "shares_of_the_lowest_empty_state_percent": {"Y 4d": 74, "O 2p": 4, "Se 4p": 1, "F 2p": 1, "the rest": 19}}, "ground_state": {"method": "r²SCAN", "program": "our DFT code", "energy_above_hull_meV_per_atom": 0, "magnetic_order": "none"}, "run_times": {"this_property": ["Our DFT code, r²SCAN single point with density of states (36 atoms, 63 k-points, 375-point k-mesh for the density of states): 57 s on 16 vCPUs (AMD EPYC)."]}}